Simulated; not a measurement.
{"series": "Al in place of Ta at the dislocations of Ta", "what_changes": "the dislocation", "about": "These values are gathered from the members' own records, and the series may have further members that aren't given here. A pair of members is compared in the methods that have both. The methods disagree on it if two put it in opposite orders, each by more than any stated margin, and it's otherwise too close to tell if one is within that margin. Signs are counted likewise. A percentage is null where the mean size is within the margin. Agreement between methods doesn't show that they're right.", "quantities": [{"quantity": "the binding energy at the best place found, in eV (positive for attraction)", "methods_and_checks": ["Plane-wave PAW DFT, on periodic arrays of dislocations 1 to 4 nm apart. PBEsol relaxed the structures, or RPBE those of Fe, Co and Ni, and the other methods are single points. This kind of calculation narrowly missed its check against measurements. r²SCAN gave 9 of 13 bindings within a factor of 1.5 (median error 18%), while H in Al, N in Fe, O in Ta and Ag in Al were 36 to 70% too weak. Differences between like cases had 13 of 16 signs right, but a median error of 53%, where 50% was allowed. That covers only the hosts Al, Fe, Ni, Cu, Ag, Ta and W."], "members": [{"member": "1/2⟨111⟩ 71° mixed dislocation", "PBEsol": 0.55, "r²SCAN": 0.6, "RPBE": 0.58}, {"member": "1/2⟨111⟩ edge dislocation", "PBEsol": 0.48, "r²SCAN": 0.47, "RPBE": 0.46}, {"member": "1/2⟨111⟩ screw dislocation", "PBEsol": 0.25, "r²SCAN": 0.27, "RPBE": 0.27}, {"member": "⟨100⟩ edge dislocation", "PBEsol": 1.23, "r²SCAN": 1.31, "RPBE": 1.21}], "agreement": {"margin": 0.03, "all methods": {"on_each_member's_sign": {"agree": 4, "disagree": 0}, "on_each_pair's_order": {"agree": 6, "disagree": 0}}, "r²SCAN against PBEsol": {"on_each_member's_sign": {"agree": 4, "disagree": 0}, "on_each_pair's_order": {"agree": 6, "disagree": 0}, "mean_difference": 0.035, "mean_absolute_difference_as_percent_of_the_mean_size": 6.4, "mean_absolute_difference_in_changes_between_members_as_percent_of_their_mean_size": 10.0}, "RPBE against PBEsol": {"on_each_member's_sign": {"agree": 4, "disagree": 0}, "on_each_pair's_order": {"agree": 6, "disagree": 0}, "mean_difference": 0.0025, "mean_absolute_difference_as_percent_of_the_mean_size": 3.6, "mean_absolute_difference_in_changes_between_members_as_percent_of_their_mean_size": 6.3}}}]}